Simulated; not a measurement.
{"material": "P6₃/mmc BN(0001) on R-3c Ga₂O₃(0001)", "family": "junctions of semiconductors and insulators", "design": {"substrate": "Ga2O3 R-3c", "film": "BN", "fit": 1}, "method": "One abrupt interface between two stoichiometric slabs in vacuum, at 0 K, with the film strained to the substrate. Each crystal was relaxed beforehand in r²SCAN+rVV10 in VASP. The learned potential PET-MAD ranked its faces and endings, and with D3 chose the arrangement, and but for a ferromagnet set the film's thinning and inner displacements and each slab's far face, which DFT holds as they are. r²SCAN+rVV10 in our DFT code (PAW, 480 eV, dipole correction) relaxed up to 6 Å on each side of the interface, and the same atoms of each slab alone, for up to three pairs of endings. The values are those of the pair with the highest work of separation less what its two cuts cost in the potential. Band edges are those of the unstrained bulk crystals in HSE06, plus any spin–orbit shift from r²SCAN in VASP, lined up by the atoms' potentials in each slab's middle, and followed to the interface along any field there.", "check_against_measurements": {"summary": "The valence offsets were compared with published measurements on 103 pairs, whatever face was measured, and the conduction offsets on 40, many of them derived from measured gaps. They were 0.91 and 0.93 eV off (root mean square). Half of the valence offsets were within 0.38 eV, but 19 missed by over 1 eV, and the worst by 3.9 eV. Sorted afterwards, those with a face that is said to be made neutral by a partly filled plane, or with a warning of a field, did no better than predicting no change, and those with a gap of over 6 eV were about 1.2 eV off. The work and the dipole are unchecked. About a fifth of the library was added after this comparison: most of its magnets, ordered alloys and semimetals, every crystal of over 24 atoms, and those with Pr, Nd or a noble gas.", "properties": {"valence offset": {"bar": "missed, with a mean error in a change of 0.92 eV, against a bar of 0.35 and 1.76 for predicting no change", "least_change_taken_as_resolved": "0.95 eV"}, "conduction offset": {"bar": "missed, with a mean error in a change of 0.70 eV, against a bar of 0.35 and 1.42 for predicting no change", "least_change_taken_as_resolved": "0.95 eV"}}}, "known_limit": "Our DFT code often warns that a k-mesh, which is shifted off Γ, lacks the crystal's symmetry. For 107 bulk crystals with that warning, the HSE06 gaps were within 0.1 eV of VASP's. Its effect on the slabs is untested.", "warnings": ["Nothing tests whether the two crystals would react, or whether this interface could be grown. Other faces, endings or oxygen contents can give very different values."], "substrate": {"formula": "Ga2O3", "space_group": "R-3c", "lattice_lengths_A": [4.985, 4.985, 13.421], "face": "(0001)", "cells_in_the_ending": 1, "outer_planes_before_relaxing": "Ga, O₃ at 0.8 Å, Ga at 1.6 Å, Ga at 2.2 Å", "hse06_gap_eV": 4.63, "spin_orbit_coupling_included": true, "bare_ionisation_energy_eV": 7.95, "bare_electron_affinity_eV": 3.31}, "film": {"formula": "BN", "space_group": "P6_3/mmc", "lattice_lengths_A": [2.502, 2.502, 6.471], "face": "(0001)", "cells_in_the_ending": 1, "outer_planes_before_relaxing": "BN, BN at 3.2 Å", "hse06_gap_eV": 5.52, "spin_orbit_coupling_included": false, "bare_ionisation_energy_eV": 6.55, "bare_electron_affinity_eV": 1.04}, "fit": "4 cells of BN(0001) on 1 of Ga₂O₃(0001), with [2-1-10] along [1-210], in 21.5 Å² and 88 atoms; the film is strained by −0.4% and −0.4% in the plane and +0.1% along its normal", "values": {"valence_offset_eV": -0.04, "conduction_offset_eV": 0.84, "work_of_separation_J_per_m2": 0.55, "shortest_distance_across_A": 2.53, "interface_dipole_eV": -1.44, "alignment": "between types I and II, as the two valence edges are nearly level"}, "standard_errors": {}, "definitions": {"valence_offset_eV": "The film's valence edge less the substrate's.", "conduction_offset_eV": "The film's conduction edge less the substrate's.", "work_of_separation_J_per_m2": "The energy to part the interface into two relaxed slabs, with the film still strained.", "shortest_distance_across_A": "The shortest distance between an atom of the substrate and one of the film.", "interface_dipole_eV": "How far joining raises the film's levels against the substrate's, from where a common vacuum level puts them."}, "search": ["the learned potential PET-MAD, with D3's dispersion, relaxed 32 placings, and has a work of separation of 0.53 J/m² for this one", "Ga₂O₃ ends, before relaxing and in one cell of its face, in Ga, O₃ at 0.8 Å, Ga at 1.6 Å, Ga at 2.2 Å", "BN ends, before relaxing and in one cell of its face, in BN, BN at 3.2 Å"], "other_endings": [], "bonding": "shortest distance across 2.53 Å (N–Ga, the film's atom first); contacts within 1.17 times their covalent radii and 0.7 Å of both atoms' shortest: none", "structure": {"cell_A": [[4.985, 0.0, 0.0], [-2.493, 4.318, 0.0], [0.0, 0.0, 50.4]], "symbols": "Ga O O O Ga Ga O O O Ga Ga O O O Ga Ga O O O Ga Ga O O O Ga Ga O O O Ga Ga O O O Ga Ga O O O Ga B N B N B N B N B N B N B N B N B N B N B N B N B N B N B N B N B N B N B N B N B N B N B N B N", "substrate_atoms": 40, "positions_from_the_learned_potential_A": [[-0.0, 2.88, 7.57], [1.77, 2.94, 7.71], [1.55, 0.06, 7.71], [4.15, 1.32, 7.71], [2.49, 1.44, 8.6], [4.98, 0.0, 8.95], [3.26, 2.78, 9.95], [0.95, 1.43, 9.95], [3.27, 0.11, 9.95], [-0.0, 2.88, 10.81], [2.49, 1.44, 11.37], [-0.76, 1.57, 12.2], [1.51, 2.88, 12.2], [-0.76, 4.19, 12.2], [2.49, 4.32, 13.02], [-0.0, 2.88, 13.61], [0.76, 1.31, 14.44], [0.98, 4.32, 14.44], [3.25, 3.01, 14.44], [2.49, 1.44, 15.26], [2.49, 4.32, 15.85], [1.74, 0.13, 16.67], [4.01, 1.44, 16.67], [1.74, 2.75, 16.67], [-0.0, 2.88, 17.5], [2.49, 1.44, 18.09], [0.76, 4.19, 18.91], [-1.51, 2.88, 18.91], [0.75, 1.56, 18.91], [0.0, 0.0, 19.73], [0.0, 2.88, 20.3], [1.73, 2.98, 21.16], [1.54, 0.01, 21.16], [4.21, 1.33, 21.16], [2.49, 1.44, 22.15], [-2.49, 4.32, 22.49], [3.22, 2.82, 23.4], [0.94, 1.37, 23.41], [3.33, 0.12, 23.4], [0.0, 2.88, 23.61], [2.52, 2.86, 42.82], [1.27, 2.14, 42.83], [1.25, 2.13, 39.51], [2.49, 2.85, 39.51], [2.5, 2.86, 36.15], [1.26, 2.14, 36.15], [1.26, 2.14, 32.91], [2.5, 2.86, 32.91], [2.51, 2.85, 29.57], [1.27, 2.13, 29.57], [1.26, 2.14, 26.23], [2.5, 2.87, 26.3], [0.03, 2.86, 42.82], [-1.22, 2.14, 42.83], [3.74, 2.13, 39.51], [0.0, 2.85, 39.51], [0.01, 2.86, 36.15], [3.75, 2.14, 36.15], [3.75, 2.14, 32.91], [0.01, 2.86, 32.91], [0.02, 2.85, 29.58], [-1.23, 2.13, 29.57], [3.73, 2.14, 26.23], [0.01, 2.87, 26.07], [3.77, 0.7, 42.82], [0.03, 4.3, 42.83], [0.0, 4.29, 39.51], [3.74, 0.69, 39.51], [3.75, 0.7, 36.15], [0.01, 4.3, 36.15], [0.01, 4.3, 32.91], [3.75, 0.7, 32.91], [3.76, 0.69, 29.57], [0.02, 4.29, 29.57], [2.5, 0.0, 26.23], [3.75, 0.71, 26.3], [1.27, 0.7, 42.82], [-2.47, 4.3, 42.83], [2.49, 4.29, 39.51], [1.25, 0.69, 39.51], [1.26, 0.7, 36.15], [2.5, 4.3, 36.15], [2.5, 4.3, 32.91], [1.26, 0.7, 32.91], [1.27, 0.69, 29.57], [-2.47, 4.29, 29.57], [-2.49, 4.31, 26.28], [1.25, 0.71, 26.3]], "relaxed_positions_A": [[-0.0, 2.88, 7.57], [1.77, 2.94, 7.71], [1.55, 0.06, 7.71], [4.15, 1.32, 7.71], [2.49, 1.44, 8.6], [4.98, 0.0, 8.95], [3.26, 2.78, 9.95], [0.95, 1.43, 9.95], [3.27, 0.11, 9.95], [-0.0, 2.88, 10.81], [2.49, 1.44, 11.37], [-0.76, 1.57, 12.2], [1.51, 2.88, 12.2], [-0.76, 4.19, 12.2], [2.49, 4.32, 13.02], [0.0, 2.88, 13.61], [0.76, 1.31, 14.44], [0.98, 4.32, 14.44], [3.25, 3.01, 14.44], [2.49, 1.44, 15.26], [2.49, 4.32, 15.85], [1.74, 0.13, 16.67], [4.01, 1.44, 16.67], [1.74, 2.75, 16.67], [0.0, 2.88, 17.5], [2.49, 1.44, 18.09], [0.76, 4.19, 18.9], [-1.51, 2.88, 18.9], [0.75, 1.56, 18.9], [0.0, 0.0, 19.73], [0.0, 2.88, 20.3], [1.73, 2.98, 21.15], [1.54, 0.01, 21.15], [4.21, 1.33, 21.15], [2.49, 1.44, 22.14], [-2.49, 4.32, 22.48], [3.22, 2.82, 23.39], [0.94, 1.38, 23.39], [3.33, 0.12, 23.39], [0.0, 2.88, 23.61], [2.52, 2.85, 42.74], [1.27, 2.13, 42.74], [1.25, 2.12, 39.42], [2.49, 2.84, 39.42], [2.5, 2.85, 36.07], [1.26, 2.13, 36.07], [1.26, 2.13, 32.83], [2.5, 2.85, 32.83], [2.5, 2.86, 29.55], [1.26, 2.14, 29.55], [1.26, 2.14, 26.29], [2.5, 2.87, 26.35], [0.03, 2.85, 42.74], [-1.22, 2.13, 42.74], [3.74, 2.12, 39.42], [0.0, 2.84, 39.42], [0.01, 2.85, 36.07], [3.75, 2.13, 36.07], [3.75, 2.13, 32.83], [0.01, 2.85, 32.83], [0.01, 2.86, 29.56], [-1.23, 2.14, 29.55], [3.73, 2.14, 26.29], [0.01, 2.87, 26.14], [3.77, 0.7, 42.74], [0.03, 4.29, 42.74], [0.0, 4.28, 39.42], [3.74, 0.69, 39.42], [3.75, 0.69, 36.07], [0.01, 4.29, 36.07], [0.01, 4.29, 32.83], [3.75, 0.69, 32.83], [3.75, 0.7, 29.55], [0.01, 4.3, 29.55], [2.5, 0.0, 26.29], [3.75, 0.71, 26.35], [1.27, 0.7, 42.74], [-2.47, 4.29, 42.74], [2.49, 4.28, 39.42], [1.25, 0.69, 39.42], [1.26, 0.69, 36.07], [2.5, 4.29, 36.07], [2.5, 4.29, 32.83], [1.26, 0.69, 32.83], [1.26, 0.7, 29.55], [-2.48, 4.3, 29.56], [-2.49, 4.31, 26.33], [1.25, 0.71, 26.35]], "largest_force_eV_per_A": 0.031}, "run_times": ["structure search with the learned potential PET-MAD and D3 (88 atoms): 169 s on 16 vCPUs (AMD EPYC).", "r²SCAN+rVV10 potentials and edges of a bulk crystal in our DFT code, 2 runs (4 to 10 atoms): 3 to 5 s each on 16 vCPUs (AMD EPYC).", "HSE06 band edges of a bulk crystal in our DFT code, 2 runs (4 to 10 atoms): 4 to 7 s each on 16 vCPUs (AMD EPYC).", "r²SCAN+rVV10 relaxation of a slab in our DFT code, 3 runs (40 to 88 atoms): 13 to 157 s each on 16 vCPUs (AMD EPYC, Intel Xeon).", "r²SCAN+rVV10 single point of a slab in our DFT code, 3 runs (40 to 88 atoms): 19 to 65 s each on 16 vCPUs (AMD EPYC, Intel Xeon)."]}